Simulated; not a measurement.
{"material": "F-43m AlSb(110) on Pnma MoO₃(100)", "family": "junctions of semiconductors and insulators", "design": {"substrate": "MoO3", "film": "AlSb", "fit": 1}, "method": "One abrupt interface between two stoichiometric slabs in vacuum, at 0 K, with the film strained to the substrate. Indices are on the axes of each space group's standard setting. Each crystal was relaxed beforehand in r²SCAN+rVV10 in VASP. The learned potential PET-MAD ranked its faces and endings, and with D3 chose the arrangement, and but for magnetic metals and some other magnets set the film's thinning and inner displacements and each slab's far face, which DFT holds as they are. r²SCAN+rVV10 in our DFT code (PAW, 480 eV, dipole correction) relaxed up to 6 Å on each side of the interface, and the same atoms of each slab alone, for up to three pairs of endings. The values are those of the pair with the highest work of separation less the cost of its two cuts, which is the potential's less what the bare slabs gain in DFT. Band edges are those of the unstrained bulk crystals in HSE06, plus any spin–orbit shift from r²SCAN in VASP, lined up by the atoms' potentials in each slab's middle, and followed to the interface along any field there.", "check_against_measurements": {"summary": "The valence offsets were compared with published measurements on 103 pairs, whatever face was measured, and the conduction offsets on 40, many of them derived from measured gaps. They were 0.91 and 0.93 eV off (root mean square). Half of the valence offsets were within 0.38 eV, but 19 missed by over 1 eV, and the worst by 3.9 eV. Sorted afterwards, those with a face that is said to be made neutral by a partly filled plane, or with a warning of a field, did no better than predicting no change, and those with a gap of over 6 eV were about 1.2 eV off. The work and the dipole are unchecked. About a fifth of the library was added after this comparison: most of its magnets, ordered alloys and semimetals, every crystal of over 24 atoms, and those with Pr, Nd or a noble gas.", "properties": {"valence offset": {"bar": "missed, with a mean error in a change of 0.92 eV, against a bar of 0.35 and 1.76 for predicting no change", "least_change_taken_as_resolved": "0.95 eV"}, "conduction offset": {"bar": "missed, with a mean error in a change of 0.70 eV, against a bar of 0.35 and 1.42 for predicting no change", "least_change_taken_as_resolved": "0.95 eV"}}}, "known_limit": "Our DFT code often warns that a k-mesh, which is shifted off Γ, lacks the crystal's symmetry. For 107 bulk crystals with that warning, the HSE06 gaps were within 0.1 eV of VASP's. Its effect on the slabs is untested.", "warnings": ["Nothing tests how far the two crystals would react in time, or whether this interface could be grown. Other faces, endings or oxygen contents can give very different values."], "caution": "Some of these results are doubtful; see the notes after them.", "substrate": {"formula": "MoO3", "space_group": "Pnma", "lattice_lengths_A": [13.616, 3.687, 3.901], "face": "(100)", "cells_in_the_ending": 1, "outer_planes_before_relaxing": "O, MoO at 1.8 Å, O at 2.2 Å", "on_the_relaxed_bare_face": "each element's outermost atom lies at a depth of 0.0 Å for O and 1.7 Å for Mo", "hse06_gap_eV": 3.2, "r2scan_rvv10_gap_without_spin_orbit_coupling_eV": 2.25, "spin_orbit_coupling_included": true, "bare_ionisation_energy_eV": 9.53, "bare_electron_affinity_eV": 6.32}, "film": {"formula": "AlSb", "space_group": "F-43m", "lattice_lengths_A": [6.165, 6.165, 6.165], "face": "(110)", "cells_in_the_ending": 1, "outer_planes_before_relaxing": "AlSb, AlSb at 2.2 Å", "on_the_relaxed_bare_face": "each element's outermost atom lies at a depth of 0.0 Å for Sb and 0.8 Å for Al", "note": "The lattice lengths are the unstrained crystal's, and the bare levels the strained film's.", "hse06_gap_eV": 1.55, "r2scan_rvv10_gap_without_spin_orbit_coupling_eV": 1.45, "spin_orbit_coupling_included": true, "bare_ionisation_energy_eV": 5.22, "bare_electron_affinity_eV": 3.67}, "fit": "3 cells of AlSb(110) on 6 of MoO₃(100), with [1-1-2] along [001], in 86.3 Å² and 210 atoms; the film is strained by +3.6% and +3.3% in the plane and −1.9% along its normal", "values": {"valence_offset_eV": 2.14, "conduction_offset_eV": 0.49, "work_of_separation_J_per_m2": 0.97, "shortest_distance_across_A": 1.72, "interface_dipole_eV": -2.17, "alignment": "staggered (type II), with the lower conduction edge in MoO₃ and the higher valence edge in AlSb"}, "standard_errors": {}, "definitions": {"valence_offset_eV": "The film's valence edge less the substrate's.", "conduction_offset_eV": "The film's conduction edge less the substrate's.", "work_of_separation_J_per_m2": "The energy to part the interface into two relaxed slabs, with the film still strained.", "shortest_distance_across_A": "The shortest distance between an atom of the substrate and one of the film.", "interface_dipole_eV": "How far joining raises the film's levels against the substrate's, from where a common vacuum level puts them."}, "search": ["the learned potential PET-MAD, with D3's dispersion, relaxed 32 placings, and has a work of separation of 0.96 J/m² for this one", "MoO₃ ends, before relaxing and in one cell of its face, in O, MoO at 1.8 Å, O at 2.2 Å", "AlSb ends, before relaxing and in one cell of its face, in AlSb, AlSb at 2.2 Å"], "other_endings": [], "bonding": "shortest distance across 1.72 Å (Al–O, the film's atom first); contacts within 1.17 times their covalent radii and 0.7 Å of both atoms' shortest: Al–O 5.8 per nm² at 1.72–1.87 Å, Sb–O 3.5 per nm² at 2.01–2.17 Å", "structure": {"cell_A": [[0.0, 7.803, 0.0], [-11.061, 0.0, 0.0], [0.0, 0.0, 56.0]], "symbols": "O Mo O O O O Mo O O Mo O O O O Mo O O Mo O O O O Mo O O Mo O O O O Mo O O Mo O O O O Mo O O Mo O O O O Mo O O Mo O O O O Mo O O Mo O O O O Mo O O Mo O O O O Mo O O Mo O O O O Mo O O Mo O O O O Mo O O Mo O O O O Mo O O Mo O O O O Mo O O Mo O O O O Mo O O Mo O O O O Mo O O Mo O O O O Mo O O Mo O O O O Mo O O Mo O O O O Mo O Al Sb Al Sb Al Sb Al Sb Al Sb Al Sb Al Sb Al Sb Al Sb Al Sb Al Sb Al Sb Al Sb Al Sb Al Sb Al Sb Al Sb Al Sb Al Sb Al Sb Al Sb Al Sb Al Sb Al Sb Al Sb Al Sb Al Sb Al Sb Al Sb Al Sb Al Sb Al Sb Al Sb", "substrate_atoms": 144, "positions_from_the_learned_potential_A": [[-6.45, 0.11, 6.64], [-6.45, 0.28, 8.3], [-6.46, 2.02, 8.52], [-4.61, 7.79, 8.84], [-6.46, 3.9, 10.68], [-4.61, 1.88, 10.98], [-4.61, 3.61, 11.21], [-4.61, 3.77, 12.87], [-6.45, 1.82, 13.47], [-6.45, 1.65, 15.13], [-6.45, 3.82, 15.35], [-4.61, 1.95, 15.66], [-6.45, 1.95, 17.48], [-4.61, 0.08, 17.79], [-4.61, 2.25, 18.01], [-4.61, 2.08, 19.68], [-6.45, 0.13, 20.27], [-6.43, 0.29, 21.93], [-6.43, 2.04, 22.18], [-4.61, 7.75, 22.59], [-6.43, 4.05, 24.33], [-4.62, 1.92, 24.4], [-4.62, 3.63, 24.69], [-4.72, 3.37, 26.56], [-6.45, 4.01, 6.64], [-6.45, 4.18, 8.3], [-6.46, 5.92, 8.52], [-4.61, 3.89, 8.84], [-6.46, 0.0, 10.68], [-4.61, 5.78, 10.98], [-4.61, 7.51, 11.21], [-4.61, 7.67, 12.87], [-6.45, 5.72, 13.47], [-6.45, 5.55, 15.13], [-6.45, 7.72, 15.35], [-4.61, 5.85, 15.66], [-6.45, 5.85, 17.48], [-4.61, 3.98, 17.79], [-4.61, 6.15, 18.01], [-4.61, 5.99, 19.68], [-6.45, 4.04, 20.27], [-6.46, 4.21, 21.92], [-6.48, 5.96, 22.16], [-4.61, 3.99, 22.55], [-6.42, 0.01, 24.34], [-4.59, 5.86, 25.01], [-4.58, 7.59, 24.77], [-4.46, 0.43, 26.5], [-2.77, 0.11, 6.64], [-2.77, 0.28, 8.3], [-2.77, 2.02, 8.52], [-0.93, 7.79, 8.84], [-2.77, 3.9, 10.68], [-0.93, 1.88, 10.98], [-0.92, 3.61, 11.21], [-0.92, 3.77, 12.87], [-2.77, 1.82, 13.47], [-2.77, 1.65, 15.13], [-2.77, 3.82, 15.35], [-0.92, 1.95, 15.66], [-2.77, 1.95, 17.48], [-0.92, 0.08, 17.79], [-0.92, 2.25, 18.01], [-0.92, 2.08, 19.68], [-2.77, 0.13, 20.27], [-2.77, 0.28, 21.93], [-2.8, 2.04, 22.17], [-0.92, 0.04, 22.52], [-2.79, 3.95, 24.36], [-0.96, 1.83, 24.73], [-0.93, 3.58, 24.72], [-1.02, 3.76, 26.54], [-2.77, 4.01, 6.64], [-2.77, 4.18, 8.3], [-2.77, 5.92, 8.52], [-0.93, 3.89, 8.84], [-2.77, 0.0, 10.68], [-0.93, 5.78, 10.98], [-0.92, 7.51, 11.21], [-0.92, 7.67, 12.87], [-2.77, 5.72, 13.47], [-2.77, 5.55, 15.13], [-2.77, 7.72, 15.35], [-0.92, 5.85, 15.66], [-2.77, 5.85, 17.48], [-0.92, 3.98, 17.79], [-0.92, 6.15, 18.01], [-0.92, 5.99, 19.68], [-2.77, 4.04, 20.27], [-2.76, 4.19, 21.92], [-2.72, 5.94, 22.16], [-0.92, 3.86, 22.55], [-2.76, 7.79, 24.28], [-0.9, 5.71, 24.5], [-0.91, 7.44, 24.64], [-0.94, 7.43, 26.45], [-10.14, 0.11, 6.64], [-10.14, 0.28, 8.3], [-10.14, 2.02, 8.52], [-8.3, 7.79, 8.84], [-10.14, 3.9, 10.68], [-8.3, 1.88, 10.98], [-8.3, 3.61, 11.21], [-8.3, 3.77, 12.87], [-10.14, 1.82, 13.47], [-10.14, 1.65, 15.13], [-10.14, 3.82, 15.35], [-8.3, 1.95, 15.66], [-10.14, 1.95, 17.48], [-8.3, 0.08, 17.79], [-8.3, 2.25, 18.01], [-8.3, 2.08, 19.68], [-10.14, 0.13, 20.27], [-10.13, 0.29, 21.92], [-10.11, 2.04, 22.17], [-8.28, 0.04, 22.57], [-10.14, 3.89, 24.39], [-8.22, 1.98, 24.63], [-8.28, 3.71, 24.75], [-8.19, 3.97, 26.57], [-10.14, 4.01, 6.64], [-10.14, 4.18, 8.3], [-10.14, 5.92, 8.52], [-8.3, 3.89, 8.84], [-10.14, 0.0, 10.68], [-8.3, 5.78, 10.98], [-8.3, 7.51, 11.21], [-8.3, 7.67, 12.87], [-10.14, 5.72, 13.47], [-10.14, 5.55, 15.13], [-10.14, 7.72, 15.35], [-8.3, 5.85, 15.66], [-10.14, 5.85, 17.48], [-8.3, 3.98, 17.79], [-8.3, 6.15, 18.01], [-8.3, 5.99, 19.68], [-10.14, 4.04, 20.27], [-10.14, 4.18, 21.93], [-10.15, 5.94, 22.18], [-8.3, 3.95, 22.58], [-10.15, 0.06, 24.31], [-8.33, 5.87, 24.72], [-8.28, 7.61, 24.69], [-8.3, 0.17, 26.47], [-7.89, 5.38, 48.6], [-9.02, 7.69, 49.36], [-8.16, 1.08, 47.11], [-5.43, 1.04, 47.03], [-8.14, 5.01, 44.91], [-9.08, 7.59, 44.92], [-8.15, 1.1, 42.78], [-5.41, 1.07, 42.78], [-8.15, 5.0, 40.64], [-9.09, 7.57, 40.64], [-8.15, 1.1, 38.5], [-5.41, 1.07, 38.5], [-8.15, 5.0, 36.36], [-9.09, 7.57, 36.37], [-8.15, 1.1, 34.23], [-5.41, 1.07, 34.23], [-8.18, 4.96, 32.11], [-9.07, 7.52, 32.13], [-8.02, 1.13, 30.12], [-5.32, 1.18, 29.89], [-7.93, 4.78, 28.1], [-8.95, 7.3, 28.26], [-0.52, 0.18, 48.6], [-1.65, 2.49, 49.36], [-0.79, 3.68, 47.11], [-9.11, 3.64, 47.03], [-0.77, 7.61, 44.91], [-1.71, 2.38, 44.92], [-0.77, 3.7, 42.78], [-9.09, 3.67, 42.78], [-0.77, 7.6, 40.64], [-1.72, 2.37, 40.64], [-0.77, 3.7, 38.5], [-9.09, 3.67, 38.5], [-0.77, 7.6, 36.36], [-1.72, 2.37, 36.37], [-0.77, 3.7, 34.23], [-9.09, 3.67, 34.23], [-0.73, 7.65, 32.16], [-1.75, 2.37, 32.14], [-0.8, 3.81, 30.13], [-9.18, 3.56, 30.06], [-0.52, 0.05, 28.08], [-1.68, 2.49, 28.04], [-4.2, 2.78, 48.6], [-5.33, 5.09, 49.36], [-4.47, 6.28, 47.11], [-1.74, 6.24, 47.03], [-4.45, 2.41, 44.91], [-5.39, 4.98, 44.92], [-4.46, 6.3, 42.78], [-1.72, 6.27, 42.78], [-4.46, 2.4, 40.64], [-5.41, 4.97, 40.64], [-4.46, 6.3, 38.5], [-1.72, 6.27, 38.5], [-4.46, 2.4, 36.36], [-5.41, 4.97, 36.37], [-4.46, 6.3, 34.23], [-1.72, 6.27, 34.23], [-4.46, 2.41, 32.11], [-5.47, 4.93, 31.99], [-4.29, 6.57, 30.03], [-1.62, 6.37, 30.0], [-4.3, 1.9, 27.48], [-5.36, 4.59, 28.82]], "relaxed_positions_A": [[-6.45, 0.11, 6.64], [-6.45, 0.28, 8.3], [-6.46, 2.02, 8.52], [-4.61, 7.79, 8.84], [-6.46, 3.9, 10.68], [-4.61, 1.88, 10.98], [-4.61, 3.61, 11.21], [-4.61, 3.77, 12.87], [-6.45, 1.82, 13.47], [-6.45, 1.65, 15.13], [-6.45, 3.82, 15.35], [-4.61, 1.95, 15.66], [-6.45, 1.95, 17.48], [-4.61, 0.08, 17.79], [-4.61, 2.25, 18.01], [-4.61, 2.08, 19.68], [-6.45, 0.13, 20.27], [-6.42, 0.26, 21.93], [-6.44, 2.04, 22.16], [-4.61, 7.87, 22.59], [-6.44, 3.96, 24.33], [-4.52, 2.0, 25.09], [-4.62, 4.02, 24.79], [-4.78, 3.77, 26.74], [-6.45, 4.01, 6.64], [-6.45, 4.18, 8.3], [-6.46, 5.92, 8.52], [-4.61, 3.89, 8.84], [-6.46, 0.0, 10.68], [-4.61, 5.78, 10.98], [-4.61, 7.51, 11.21], [-4.61, 7.67, 12.87], [-6.45, 5.72, 13.47], [-6.45, 5.55, 15.13], [-6.45, 7.72, 15.35], [-4.61, 5.85, 15.66], [-6.45, 5.85, 17.48], [-4.61, 3.98, 17.79], [-4.61, 6.15, 18.01], [-4.61, 5.99, 19.68], [-6.45, 4.04, 20.27], [-6.44, 4.16, 21.94], [-6.44, 5.95, 22.16], [-4.61, 4.0, 22.61], [-6.41, 0.05, 24.39], [-4.61, 5.89, 24.86], [-4.57, 7.74, 24.86], [-4.42, 0.15, 26.7], [-2.77, 0.11, 6.64], [-2.77, 0.28, 8.3], [-2.77, 2.02, 8.52], [-0.93, 7.79, 8.84], [-2.77, 3.9, 10.68], [-0.93, 1.88, 10.98], [-0.92, 3.61, 11.21], [-0.92, 3.77, 12.87], [-2.77, 1.82, 13.47], [-2.77, 1.65, 15.13], [-2.77, 3.82, 15.35], [-0.92, 1.95, 15.66], [-2.77, 1.95, 17.48], [-0.92, 0.08, 17.79], [-0.92, 2.25, 18.01], [-0.92, 2.08, 19.68], [-2.77, 0.13, 20.27], [-2.78, 0.26, 21.94], [-2.79, 2.04, 22.16], [-0.92, 0.07, 22.54], [-2.78, 3.94, 24.35], [-0.94, 1.92, 24.79], [-0.93, 3.74, 24.75], [-0.98, 3.87, 26.57], [-2.77, 4.01, 6.64], [-2.77, 4.18, 8.3], [-2.77, 5.92, 8.52], [-0.93, 3.89, 8.84], [-2.77, 0.0, 10.68], [-0.93, 5.78, 10.98], [-0.92, 7.51, 11.21], [-0.92, 7.67, 12.87], [-2.77, 5.72, 13.47], [-2.77, 5.55, 15.13], [-2.77, 7.72, 15.35], [-0.92, 5.85, 15.66], [-2.77, 5.85, 17.48], [-0.92, 3.98, 17.79], [-0.92, 6.15, 18.01], [-0.92, 5.99, 19.68], [-2.77, 4.04, 20.27], [-2.77, 4.15, 21.93], [-2.76, 5.93, 22.15], [-0.93, 3.93, 22.55], [-2.76, 7.78, 24.29], [-0.9, 5.8, 24.61], [-0.91, 7.59, 24.69], [-0.9, 7.54, 26.49], [-10.14, 0.11, 6.64], [-10.14, 0.28, 8.3], [-10.14, 2.02, 8.52], [-8.3, 7.79, 8.84], [-10.14, 3.9, 10.68], [-8.3, 1.88, 10.98], [-8.3, 3.61, 11.21], [-8.3, 3.77, 12.87], [-10.14, 1.82, 13.47], [-10.14, 1.65, 15.13], [-10.14, 3.82, 15.35], [-8.3, 1.95, 15.66], [-10.14, 1.95, 17.48], [-8.3, 0.08, 17.79], [-8.3, 2.25, 18.01], [-8.3, 2.08, 19.68], [-10.14, 0.13, 20.27], [-10.13, 0.28, 21.94], [-10.11, 2.05, 22.15], [-8.27, 0.07, 22.59], [-10.15, 3.9, 24.3], [-8.28, 2.03, 24.67], [-8.3, 3.83, 24.75], [-8.3, 3.97, 26.57], [-10.14, 4.01, 6.64], [-10.14, 4.18, 8.3], [-10.14, 5.92, 8.52], [-8.3, 3.89, 8.84], [-10.14, 0.0, 10.68], [-8.3, 5.78, 10.98], [-8.3, 7.51, 11.21], [-8.3, 7.67, 12.87], [-10.14, 5.72, 13.47], [-10.14, 5.55, 15.13], [-10.14, 7.72, 15.35], [-8.3, 5.85, 15.66], [-10.14, 5.85, 17.48], [-8.3, 3.98, 17.79], [-8.3, 6.15, 18.01], [-8.3, 5.99, 19.68], [-10.14, 4.04, 20.27], [-10.15, 4.17, 21.93], [-10.15, 5.94, 22.14], [-8.29, 4.0, 22.59], [-10.14, 0.02, 24.24], [-8.3, 5.94, 24.8], [-8.27, 7.75, 24.73], [-8.38, 0.27, 26.51], [-7.92, 5.58, 48.57], [-9.04, 7.89, 49.32], [-8.19, 1.28, 47.08], [-5.45, 1.24, 47.0], [-8.16, 5.21, 44.88], [-9.11, 7.79, 44.89], [-8.17, 1.3, 42.74], [-5.43, 1.27, 42.75], [-8.17, 5.2, 40.61], [-9.12, 7.77, 40.61], [-8.17, 1.3, 38.47], [-5.43, 1.27, 38.47], [-8.17, 5.2, 36.33], [-9.12, 7.77, 36.33], [-8.17, 1.3, 34.19], [-5.43, 1.27, 34.19], [-8.15, 5.17, 32.08], [-9.1, 7.73, 32.09], [-7.97, 1.31, 30.07], [-5.3, 1.48, 29.65], [-8.01, 4.88, 28.03], [-9.02, 7.42, 28.3], [-0.54, 0.38, 48.57], [-1.67, 2.69, 49.32], [-0.81, 3.88, 47.08], [-9.14, 3.84, 47.0], [-0.79, 7.81, 44.88], [-1.73, 2.58, 44.89], [-0.8, 3.9, 42.74], [-9.12, 3.87, 42.75], [-0.8, 7.8, 40.61], [-1.74, 2.57, 40.61], [-0.8, 3.9, 38.47], [-9.12, 3.87, 38.47], [-0.8, 7.8, 36.33], [-1.74, 2.57, 36.33], [-0.8, 3.9, 34.19], [-9.12, 3.87, 34.19], [-0.78, 7.84, 32.1], [-1.81, 2.56, 32.11], [-0.86, 3.98, 30.07], [-9.21, 3.73, 30.07], [-0.59, 0.2, 28.12], [-1.81, 2.62, 27.99], [-4.23, 2.98, 48.57], [-5.36, 5.29, 49.32], [-4.5, 6.48, 47.08], [-1.76, 6.44, 47.0], [-4.48, 2.61, 44.88], [-5.42, 5.19, 44.89], [-4.48, 6.5, 42.74], [-1.74, 6.47, 42.75], [-4.48, 2.6, 40.61], [-5.43, 5.17, 40.61], [-4.48, 6.5, 38.47], [-1.74, 6.47, 38.47], [-4.48, 2.6, 36.33], [-5.43, 5.17, 36.33], [-4.48, 6.5, 34.19], [-1.74, 6.47, 34.19], [-4.54, 2.61, 31.99], [-5.42, 5.21, 31.97], [-4.45, 6.76, 29.85], [-1.75, 6.53, 30.0], [-4.35, 1.96, 26.89], [-5.41, 4.65, 28.62]], "largest_force_eV_per_A": 0.07}, "notes_on_the_results": {"warnings": ["The joined cell has next to no gap in r²SCAN, so the offsets depend on how the states there are filled."]}, "run_times": ["structure search with the learned potential PET-MAD and D3 (210 atoms): 683 s on 16 vCPUs (AMD EPYC).", "r²SCAN+rVV10 potentials and edges of a bulk crystal in our DFT code, 2 runs (2 to 16 atoms): 6 to 8 s each on 16 vCPUs (AMD EPYC).", "HSE06 band edges of a bulk crystal in our DFT code, 2 runs (2 to 16 atoms): 13 to 15 s each on 16 vCPUs (AMD EPYC, Intel Xeon).", "r²SCAN+rVV10 relaxation of a slab in our DFT code, 4 runs (66 to 210 atoms): 37 to 2,318 s each on 16 vCPUs (AMD EPYC, Intel Xeon).", "r²SCAN+rVV10 single point of a slab in our DFT code, 3 runs (66 to 210 atoms): 29 to 340 s each on 16 vCPUs (AMD EPYC, Intel Xeon)."]}